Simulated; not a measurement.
{"formula": "Rb2K2OAt2", "space_group": "I4/mmm", "property": "band gap", "method": {"name": "HSE06, without phonons or spin–orbit coupling, but for the values that name the coupling", "program": "dft", "known_error": "In our tests on 150 semiconductors to which it gave 1 to 4 eV, HSE06 missed the measured gap by 0.3 eV on average, and was up to about 1 eV too narrow in ionic ones."}, "notes": ["The change that spin–orbit coupling makes to the gap is from HSE06 made self-consistent with it.", "The remaining notes are on the crystal's structure and ground state.", "Nearly all the compounds of At from which the hull is built are copies of like elements' compounds, so a missing competing phase is likelier than usual.", "Spin–orbit coupling, left out unless a result names it, is strong in At. In our r²SCAN tests it raised four astatides' formation energies by 0.2 eV per At atom, lowered KAtF₄'s by as much, and narrowed the astatides' gaps by up to 0.9 eV."], "values": {"band_gap_eV": 2.02, "gap_type": "direct", "valence_top_at": "Γ", "conduction_bottom_at": "Γ", "least_direct_gap_eV": 2.02, "band_gap_with_spin_orbit_eV": 1.99, "least_direct_gap_with_spin_orbit_eV": 1.99}, "structure": {"cell": {"a": 5.357, "c": 18.272}, "sites": [["Rb", "4e", 0, 0, 0.1469], ["K", "4c", 0, 0.5, 0], ["O", "2a", 0, 0, 0], ["At", "4e", 0, 0, 0.3566]], "relaxed_in": "r²SCAN+rVV10", "starting_structure": "a guess, made by putting other elements into another crystal's structure, with its cell estimated from like compounds, by learned potentials and a fit to DFT's volumes"}, "ground_state": {"method": "r²SCAN+rVV10", "program": "dft", "energy_above_hull_meV_per_atom": 0, "band_gap_eV": 1.26, "band_gap_with_spin_orbit_eV": 1.26, "magnetic_order": "none"}, "run_times": {"this_property": ["HSE06 single point with band energies (7 atoms, 75 k-points, bands at 4 k-points): 41 s on 16 vCPUs (Intel Xeon).", "HSE06 single point (7 atoms, 3×3×3 k-mesh): 9 s on 16 vCPUs (Intel Xeon).", "HSE06+SOC single point (7 atoms, 3×3×3 k-mesh): 2.2 min on 16 vCPUs (Intel Xeon).", "Together these used 48 vCPU-minutes."]}}